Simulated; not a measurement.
{"formula": "Ta3MoS6", "space_group": "P6_322", "property": "magnetic ground state among collinear orders", "method": {"name": "r²SCAN", "program": "dft", "known_error": "On metals with no moment on V to Ni or in an f shell in our tests, it told rightly whether a magnet has a net moment or is an antiferromagnet in 4 of 7, gave moments to 7 of 18 that have no magnetic order, and made weak magnets' moments several times too large. Its competing phases and elements may have used any of our builds. Put on one zero, their energies agreed within 0.13 meV per atom in nine of ten, but about one magnetic run in fifty ended in another state."}, "notes": ["The moments are spins alone, and a site's is that within a sphere whose radius is about 0.4 of its atom's shortest bond.", "The values with spin–orbit coupling rest on a further run, with no atom moved and the spins started along c. All the others leave it out.", "r²SCAN can give a metal moments that are too large, or that the real one lacks, and can choose the wrong order."], "caution": "Some of these results are doubtful; see the notes after them.", "values": {"magnetic_order": "antiferromagnetic", "kind_of_order_is_decided_in_this_method": true, "net_moment_μB_per_formula_unit": 0.0, "site_moments_μB": {"Mo": [0.65, -0.65]}, "with_spin_orbit": {"sizes_of_spin_moments_μB": {"Mo": 0.65}}, "without_it_on_the_same_k_points": {"sizes_of_spin_moments_μB": {"Mo": 0.65}}, "list_of_orders_from_another_structure_or_filling": [{"order": "the ground state's order (spins opposed in 2/3 of the Mo–Mo pairs at 5.76 Å and 2/3 at 7.00 Å)", "energy_meV_per_magnetic_atom": -29}, {"order": "spins opposed in 2/3 of the Mo–Mo pairs at 5.76 Å and half at 7.00 Å", "energy_meV_per_magnetic_atom": -26}, {"order": "spins opposed in 2/3 of the Mo–Mo pairs at 5.76 Å and 1/3 at 7.00 Å", "energy_meV_per_magnetic_atom": -26}, {"order": "parallel spins", "energy_meV_per_magnetic_atom": 0}]}, "structure": {"cell": {"a": 5.76, "c": 12.338}, "sites": [["Ta", "2a", 0, 0, 0], ["Ta", "4f", "1/3", "2/3", 0.5026], ["Mo", "2c", "1/3", "2/3", 0.25], ["S", "12i", 0.0024, 0.3339, 0.127]], "relaxed_in": "r²SCAN", "starting_structure": "a guess, made by putting other elements into another crystal's structure, and relaxing or resizing it with learned potentials"}, "ground_state": {"method": "r²SCAN", "program": "dft", "energy_above_hull_meV_per_atom": 21}, "notes_on_the_results": {"notes": ["By their coarse meshes of k-points, the list's energies can be several meV off.", "The runs in the list of orders had another structure, spin state or filling of the orbitals than the ground state, so their energies don't measure the coupling of its spins.", "Spins are opposed in 2/3 of the Mo–Mo pairs at 5.76 Å and in 2/3 at 7.01 Å. The spins form alternating (110) layers, 2.9 Å apart.", "This is the lowest state found from nine collinear starts. The list's distances and energies, per Mo, are from rougher runs with fewer k-points, on the structure to which parallel spins first relaxed. With the two compared states relaxed and with the full k-points, this state lies 9.5 meV per Mo below parallel spins. The list leaves out further states, from +8.4 up.", "Parallel spins gain 23 meV per Mo on leaving the crystal's symmetry, under which the electrons share a degenerate level's orbitals equally. That comes from filling some of those orbitals rather than others, together with the distortion, and mostly from the filling if the atoms hardly move. The comparison of the orders allows for it.", "The ground state's bands, in r²SCAN, touch or overlap only slightly, and that functional can close a real gap."]}}